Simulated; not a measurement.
{"material": "Pnma Pd₃B(010) on Cm ScAl₃N₄(010) [wurtzite (11-20)]", "family": "metals on semiconductors and insulators", "design": {"substrate": "ScAl3N4", "film": "Pd3B", "fit": 1}, "method": "One abrupt interface between two stoichiometric slabs in vacuum, at 0 K, with the film strained to the substrate. Indices are on the axes of each space group's standard setting. Each crystal was relaxed beforehand in r²SCAN+rVV10 in VASP. The learned potential PET-MAD ranked its faces and endings, and with D3 chose the arrangement, and but for magnetic metals and some other magnets set the film's thinning and inner displacements and each slab's far face, which DFT holds as they are. r²SCAN+rVV10 in our DFT code (PAW, 480 eV, dipole correction) relaxed up to 6 Å on each side of the interface, and the same atoms of each slab alone, for up to three pairs of endings. The values are those of the pair with the highest work of separation less the cost of its two cuts, which is the potential's less what the bare slabs gain in DFT. Band edges are those of the unstrained bulk crystals in HSE06, plus any spin–orbit shift from r²SCAN in VASP, lined up by the atoms' potentials in each slab's middle, and followed to the interface along any field there.", "check_against_measurements": {"summary": "The barriers were compared with published measurements on 249 pairs, whatever face was measured and with a pair's two barriers related by its measured gap, and were 0.45 eV off for electrons and 0.53 for holes (root mean square), with the largest misses on wide gaps. Their differences between two substrates under one metal beat predicting none, though for electrons only narrowly without the gaps of over 5 eV, but those between two metals on one substrate didn't: they were 0.44 eV off against 0.38, though 70% of those measured at 0.2 eV or more had the right sign. The works were compared with those of 62 pairs, mostly from liquid drops on ceramics or glass and then raised by 28% (the median by which the solid metals' calculated surface energies exceed their liquids' measured surface tensions), and were 0.76 J/m² too high on average, most of all on nitrides, SiC and diamond, and their differences were worse than predicting none (1.04 against 0.54 J/m²). The dipole is unchecked. Where two metals' barriers were calculated to differ by 0.65 eV or more, the measured difference was typically a third of that, so a ranking of metals is the calculation's, and may not hold in real contacts. The 25 electron barriers that were calculated at 0.6 eV or less, with 1.5 eV or more for holes, were 0.5 eV too low on average. About a fifth of the library was added after this comparison: most of its magnets, ordered alloys and semimetals, every crystal of over 24 atoms, and those with Pr, Nd or a noble gas. Eleven electron barriers with those metals, seven of them Cr's, were then 0.77 eV off, or 0.43 without Cr on BN, which was 2.2 eV too low. Three more were stopped unfinished.", "properties": {"electron barrier": {"bar": "missed, with an error in a change of substrate of 0.63 eV, against a bar of 0.40 and 1.31 for predicting no change", "least_change_taken_as_resolved": "0.65 eV"}, "hole barrier": {"bar": "missed, with an error in a change of substrate of 0.80 eV, against a bar of 0.40 and 1.71 for predicting no change", "least_change_taken_as_resolved": "0.8 eV"}}, "failed": {"a barrier's change between two metals on one substrate": "an error of 0.44 eV, against a bar of 0.40 and 0.38 for predicting no change", "work of separation": "an error in a change of 1.04 J/m², against a bar of 0.45 and 0.54 for predicting no change"}}, "known_limit": "Against measurements of liquid metals on crystals with a gap, this method's works of separation did worse than predicting no change. They are those of ideal, clean faces, and can be many times the measured ones, above all on diamond, SiC and nitrides. Our DFT code often warns that a k-mesh, which is shifted off Γ, lacks the crystal's symmetry. For 107 bulk crystals with that warning, the HSE06 gaps were within 0.1 eV of VASP's. Its effect on the slabs is untested.", "warnings": ["ScAl₃N₄ is a small ordered cell, which stands for a crystal whose mixed atoms are usually disordered. Its gap and band edges may differ from a random one's by a few tenths of an eV.", "Nothing tests how far the two crystals would react in time, or whether this interface could be grown. Other faces, endings or oxygen contents can give very different values."], "caution": "Some of these results are doubtful; see the notes after them.", "substrate": {"formula": "ScAl3N4", "space_group": "Cm", "lattice_lengths_A": [11.554, 3.202, 5.592], "face": "(010)", "cells_in_the_ending": 1, "outer_planes_before_relaxing": "ScAl₃N₄, ScAl₃N₄ at 1.6 Å", "on_the_relaxed_bare_face": "each element's outermost atom lies at a depth of 0.0 Å for Sc, 0.1 Å for N and 0.4 Å for Al", "hse06_gap_eV": 5.04, "r2scan_rvv10_gap_without_spin_orbit_coupling_eV": 4.23, "spin_orbit_coupling_included": false, "bare_ionisation_energy_eV": 6.02, "bare_electron_affinity_eV": 0.98}, "film": {"formula": "Pd3B", "space_group": "Pnma", "lattice_lengths_A": [5.474, 7.608, 4.852], "face": "(010)", "cells_in_the_ending": 1, "outer_planes_before_relaxing": "Pd₂, Pd₂B₂ at 1.4 Å, Pd₂ at 2.7 Å", "on_the_relaxed_bare_face": "each element's outermost atom lies at a depth of 0.0 Å for Pd and 1.7 Å for B", "note": "The lattice lengths are the unstrained crystal's, and the bare levels the strained film's.", "bare_work_function_eV": 4.47}, "fit": "2 cells of Pd₃B(010) on 1 of ScAl₃N₄(010), with [100] along [001], in 56.5 Å² and 160 atoms; the film is strained by +4.2% and +2.2% in the plane and −3.0% along its normal", "values": {"electron_barrier_eV": 2.84, "hole_barrier_eV": 2.2, "work_of_separation_J_per_m2": 2.13, "shortest_distance_across_A": 2.1, "interface_dipole_eV": 0.65}, "standard_errors": {}, "definitions": {"electron_barrier_eV": "The substrate's conduction edge less the Fermi level.", "hole_barrier_eV": "The Fermi level less the substrate's valence edge.", "work_of_separation_J_per_m2": "The energy to part the interface into two relaxed slabs, with the film still strained.", "shortest_distance_across_A": "The shortest distance between an atom of the substrate and one of the film.", "interface_dipole_eV": "How far joining raises the film's levels against the substrate's, from where a common vacuum level puts them."}, "search": ["the learned potential PET-MAD, with D3's dispersion, relaxed 32 placings, and has a work of separation of 2.24 J/m² for this one", "ScAl₃N₄ ends, before relaxing and in one cell of its face, in ScAl₃N₄, ScAl₃N₄ at 1.6 Å", "Pd₃B ends, before relaxing and in one cell of its face, in Pd₂, Pd₂B₂ at 1.4 Å, Pd₂ at 2.7 Å", "ScAl₃N₄'s indices are on its ordered cell's axes, and its (010) is the (11-20) face of its parent wurtzite"], "other_endings": [], "bonding": "shortest distance across 2.10 Å (Pd–N, the film's atom first); contacts within 1.17 times their covalent radii and 0.7 Å of both atoms' shortest: Pd–N 7.1 per nm² at 2.10–2.11 Å, Pd–Al 10.6 per nm² at 2.61–3.00 Å, Pd–Sc 1.8 per nm² at 2.82 Å", "structure": {"cell_A": [[5.592, 0.0, 0.0], [0.0, 10.111, 0.0], [0.0, 0.0, 46.08]], "symbols": "Sc Al Al Al N N N N Sc Al Al Al N N N N Sc Al Al Al N N N N Sc Al Al Al N N N N Sc Al Al Al N N N N Sc Al Al Al N N N N Sc Al Al Al N N N N Sc Al Al Al N N N N Sc Al Al Al N N N N Sc Al Al Al N N N N Sc Al Al Al N N N N Sc Al Al Al N N N N Pd Pd Pd Pd B B Pd Pd Pd Pd Pd Pd B B Pd Pd Pd Pd Pd Pd B B Pd Pd Pd Pd Pd Pd B B Pd Pd Pd Pd Pd Pd B B Pd Pd Pd Pd Pd Pd B B Pd Pd Pd Pd Pd Pd B B Pd Pd Pd Pd Pd Pd B B Pd Pd", "substrate_atoms": 96, "positions_from_the_learned_potential_A": [[2.72, 4.99, 6.54], [4.48, 2.71, 7.12], [3.01, 0.13, 6.99], [4.41, 7.66, 7.03], [4.64, 4.47, 6.83], [2.86, 1.93, 6.91], [4.55, 9.41, 6.62], [2.78, 6.93, 6.9], [0.03, 10.06, 8.22], [1.87, 7.6, 8.36], [5.57, 5.1, 8.32], [1.83, 2.55, 8.36], [2.0, 9.51, 8.36], [0.0, 7.06, 8.37], [1.73, 4.41, 8.24], [0.01, 2.03, 8.42], [2.77, 5.04, 9.9], [4.69, 2.62, 10.01], [2.84, 0.04, 9.96], [4.64, 7.6, 9.99], [4.78, 4.52, 9.96], [2.82, 2.01, 9.97], [4.58, 9.48, 9.9], [2.78, 7.12, 9.98], [0.0, 10.11, 11.55], [1.91, 7.68, 11.55], [0.04, 5.11, 11.55], [1.86, 2.54, 11.55], [2.0, 9.58, 11.55], [0.04, 7.07, 11.55], [1.76, 4.41, 11.55], [0.0, 2.08, 11.55], [2.8, 5.05, 13.15], [4.7, 2.63, 13.15], [2.83, 0.05, 13.15], [4.66, 7.6, 13.15], [4.79, 4.53, 13.15], [2.84, 2.01, 13.15], [4.55, 9.47, 13.15], [2.8, 7.13, 13.15], [0.0, 10.11, 14.75], [1.91, 7.68, 14.75], [0.04, 5.11, 14.75], [1.86, 2.54, 14.75], [2.0, 9.58, 14.75], [0.04, 7.07, 14.75], [1.76, 4.41, 14.75], [0.0, 2.08, 14.75], [2.8, 5.05, 16.35], [4.7, 2.63, 16.35], [2.83, 0.05, 16.35], [4.66, 7.6, 16.35], [4.79, 4.53, 16.35], [2.84, 2.01, 16.35], [4.55, 9.47, 16.35], [2.8, 7.13, 16.35], [0.0, 10.11, 17.95], [1.91, 7.68, 17.95], [0.04, 5.11, 17.95], [1.86, 2.54, 17.95], [2.0, 9.58, 17.95], [0.04, 7.07, 17.95], [1.76, 4.41, 17.95], [0.0, 2.08, 17.95], [2.79, 5.05, 19.58], [4.69, 2.62, 19.53], [2.84, 0.04, 19.55], [4.66, 7.61, 19.53], [4.78, 4.53, 19.55], [2.82, 2.01, 19.55], [4.57, 9.48, 19.58], [2.8, 7.12, 19.53], [0.0, 10.11, 21.21], [1.9, 7.66, 21.1], [0.02, 5.09, 21.15], [1.83, 2.55, 21.12], [1.99, 9.56, 21.13], [0.04, 7.05, 21.1], [1.76, 4.42, 21.22], [5.58, 2.07, 21.1], [2.77, 5.0, 22.87], [4.66, 2.57, 22.69], [2.82, 0.04, 22.72], [4.65, 7.59, 22.66], [4.76, 4.47, 22.76], [2.8, 2.01, 22.72], [4.54, 9.44, 22.82], [2.83, 7.07, 22.68], [5.48, 9.95, 24.55], [1.89, 7.67, 24.19], [0.01, 5.12, 24.31], [1.74, 2.49, 24.25], [1.88, 9.51, 24.21], [0.16, 6.97, 24.06], [1.68, 4.33, 24.55], [0.02, 1.85, 24.1], [3.4, 4.17, 39.54], [0.6, 3.52, 39.53], [2.58, 6.77, 38.42], [5.38, 5.98, 38.41], [4.49, 2.87, 38.24], [1.7, 4.82, 38.25], [0.49, 3.5, 36.93], [3.29, 4.2, 36.93], [4.14, 6.74, 35.99], [1.34, 6.03, 35.99], [2.05, 3.4, 34.64], [4.85, 4.35, 34.64], [0.13, 7.37, 34.64], [2.93, 5.4, 34.64], [1.32, 6.04, 33.3], [4.11, 6.79, 33.31], [3.28, 4.26, 32.28], [0.5, 3.51, 32.28], [2.56, 6.91, 30.95], [5.35, 5.95, 30.95], [4.48, 2.93, 30.94], [1.68, 4.9, 30.95], [0.46, 3.55, 29.6], [3.24, 4.29, 29.61], [4.07, 6.89, 28.54], [1.33, 6.02, 28.52], [2.1, 3.28, 26.99], [4.99, 4.62, 27.14], [0.27, 7.7, 27.72], [3.07, 5.17, 27.71], [2.74, 5.71, 25.78], [4.95, 7.23, 25.98], [3.4, 9.22, 39.54], [0.6, 8.58, 39.53], [2.58, 1.71, 38.42], [5.38, 0.93, 38.41], [4.49, 7.93, 38.24], [1.7, 9.87, 38.25], [0.49, 8.56, 36.93], [3.29, 9.26, 36.93], [4.14, 1.69, 35.99], [1.34, 0.97, 35.99], [2.05, 8.45, 34.64], [4.85, 9.4, 34.64], [0.13, 2.31, 34.64], [2.93, 0.35, 34.64], [1.32, 0.98, 33.3], [4.11, 1.73, 33.31], [3.28, 9.32, 32.28], [0.5, 8.57, 32.28], [2.56, 1.85, 30.95], [5.35, 0.9, 30.95], [4.48, 7.99, 30.94], [1.68, 9.96, 30.95], [0.48, 8.59, 29.62], [3.22, 9.35, 29.62], [4.03, 1.85, 28.56], [1.29, 1.02, 28.52], [2.13, 8.3, 27.05], [4.93, 9.64, 27.3], [0.21, 2.67, 27.67], [2.99, 0.13, 27.73], [2.64, 0.58, 25.79], [4.79, 2.19, 25.98]], "relaxed_positions_A": [[2.72, 4.99, 6.54], [4.48, 2.71, 7.12], [3.01, 0.13, 6.99], [4.41, 7.66, 7.03], [4.64, 4.47, 6.83], [2.86, 1.93, 6.91], [4.55, 9.41, 6.62], [2.78, 6.93, 6.9], [0.03, 10.06, 8.22], [1.87, 7.6, 8.36], [5.57, 5.1, 8.32], [1.83, 2.55, 8.36], [2.0, 9.51, 8.36], [0.0, 7.06, 8.37], [1.73, 4.41, 8.24], [0.01, 2.03, 8.42], [2.77, 5.04, 9.9], [4.69, 2.62, 10.01], [2.84, 0.04, 9.96], [4.64, 7.6, 9.99], [4.78, 4.52, 9.96], [2.82, 2.01, 9.97], [4.58, 9.48, 9.9], [2.78, 7.12, 9.98], [0.0, 10.11, 11.55], [1.91, 7.68, 11.55], [0.04, 5.11, 11.55], [1.86, 2.54, 11.55], [2.0, 9.58, 11.55], [0.04, 7.07, 11.55], [1.76, 4.41, 11.55], [0.0, 2.08, 11.55], [2.8, 5.05, 13.15], [4.7, 2.63, 13.15], [2.83, 0.05, 13.15], [4.66, 7.6, 13.15], [4.79, 4.53, 13.15], [2.84, 2.01, 13.15], [4.55, 9.47, 13.15], [2.8, 7.13, 13.15], [0.0, 10.11, 14.75], [1.91, 7.68, 14.75], [0.04, 5.11, 14.75], [1.86, 2.54, 14.75], [2.0, 9.58, 14.75], [0.04, 7.07, 14.75], [1.76, 4.41, 14.75], [0.0, 2.08, 14.75], [2.8, 5.05, 16.35], [4.7, 2.63, 16.35], [2.83, 0.05, 16.35], [4.66, 7.6, 16.35], [4.79, 4.53, 16.35], [2.84, 2.01, 16.35], [4.55, 9.47, 16.35], [2.8, 7.13, 16.35], [0.0, 10.11, 17.95], [1.91, 7.68, 17.95], [0.04, 5.11, 17.95], [1.86, 2.54, 17.95], [2.0, 9.58, 17.95], [0.04, 7.07, 17.95], [1.76, 4.41, 17.95], [0.0, 2.08, 17.95], [2.79, 5.04, 19.59], [4.69, 2.62, 19.53], [2.84, 0.05, 19.55], [4.66, 7.61, 19.53], [4.78, 4.52, 19.56], [2.82, 2.02, 19.55], [4.57, 9.49, 19.58], [2.81, 7.11, 19.53], [0.0, 10.09, 21.23], [1.9, 7.66, 21.1], [0.02, 5.1, 21.16], [1.83, 2.55, 21.13], [1.99, 9.56, 21.12], [0.04, 7.06, 21.1], [1.76, 4.42, 21.23], [5.58, 2.06, 21.1], [2.77, 4.99, 22.9], [4.66, 2.57, 22.69], [2.81, 0.04, 22.73], [4.64, 7.58, 22.67], [4.76, 4.47, 22.77], [2.81, 2.0, 22.72], [4.53, 9.44, 22.84], [2.83, 7.06, 22.67], [5.46, 9.95, 24.57], [1.88, 7.66, 24.18], [0.01, 5.1, 24.31], [1.75, 2.46, 24.26], [1.85, 9.51, 24.2], [0.15, 6.96, 24.07], [1.67, 4.3, 24.55], [0.02, 1.85, 24.1], [3.39, 4.17, 39.56], [0.59, 3.52, 39.55], [2.57, 6.76, 38.44], [5.37, 5.98, 38.43], [4.48, 2.87, 38.26], [1.69, 4.82, 38.27], [0.48, 3.5, 36.95], [3.28, 4.2, 36.95], [4.12, 6.74, 36.01], [1.33, 6.03, 36.01], [2.04, 3.4, 34.66], [4.84, 4.35, 34.66], [0.11, 7.36, 34.66], [2.92, 5.4, 34.66], [1.31, 6.04, 33.32], [4.1, 6.79, 33.33], [3.27, 4.26, 32.3], [0.49, 3.51, 32.3], [2.55, 6.91, 30.97], [5.34, 5.95, 30.97], [4.47, 2.93, 30.96], [1.67, 4.9, 30.97], [0.47, 3.55, 29.61], [3.24, 4.29, 29.63], [4.09, 6.88, 28.58], [1.32, 6.03, 28.55], [2.16, 3.26, 27.07], [5.0, 4.61, 27.14], [0.26, 7.68, 27.7], [3.09, 5.18, 27.75], [2.59, 5.68, 25.84], [4.9, 7.19, 25.99], [3.39, 9.22, 39.56], [0.59, 8.58, 39.55], [2.57, 1.71, 38.44], [5.37, 0.93, 38.43], [4.48, 7.93, 38.26], [1.69, 9.87, 38.27], [0.48, 8.56, 36.95], [3.28, 9.26, 36.95], [4.12, 1.69, 36.01], [1.33, 0.97, 36.01], [2.04, 8.45, 34.66], [4.84, 9.4, 34.66], [0.11, 2.31, 34.66], [2.92, 0.35, 34.66], [1.31, 0.98, 33.32], [4.1, 1.73, 33.33], [3.27, 9.32, 32.3], [0.49, 8.56, 32.3], [2.55, 1.85, 30.97], [5.34, 0.89, 30.97], [4.47, 7.99, 30.96], [1.67, 9.96, 30.97], [0.48, 8.59, 29.64], [3.22, 9.34, 29.64], [4.07, 1.85, 28.6], [1.3, 1.02, 28.54], [2.16, 8.29, 27.11], [4.94, 9.63, 27.32], [0.22, 2.66, 27.65], [3.01, 0.16, 27.77], [2.59, 0.54, 25.82], [4.77, 2.16, 26.0]], "largest_force_eV_per_A": 0.053}, "notes_on_the_results": {"warnings": ["The joined cell has rearranged, moving an atom of Pd in Pd₃B by 1.4 Å, and another search could end elsewhere.", "Alone, the slab of Pd₃B has rearranged, moving an atom of Pd by 1.5 Å. Its bare levels are that slab's, and the work is measured against it."]}, "run_times": ["structure search with the learned potential PET-MAD and D3 (160 atoms): 318 s on 16 vCPUs (Intel Xeon).", "r²SCAN+rVV10 potentials and edges of a bulk crystal in our DFT code (8 atoms): 4 s on 16 vCPUs (AMD EPYC).", "HSE06 band edges of a bulk crystal in our DFT code (8 atoms): 8 s on 16 vCPUs (AMD EPYC).", "r²SCAN+rVV10 relaxation of a slab in our DFT code, 3 runs (64 to 160 atoms): 75 to 634 s each on 16 vCPUs (Intel Xeon).", "r²SCAN+rVV10 single point of a slab in our DFT code, 3 runs (64 to 160 atoms): 70 to 600 s each on 16 vCPUs (Intel Xeon)."]}